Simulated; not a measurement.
{"series": "added HX (7.2 per nm²), on a rearranged form of amorphous Al₂O₃ with OH", "what_changes": "the halogen X", "about": "These values are gathered from the members' own records, and the series may have further members that aren't given here. A pair of members is compared in the methods that have both. The methods disagree on it if two put it in opposite orders, each by more than any stated margin, and it's otherwise too close to tell if one is within that margin. Signs are counted likewise. A percentage is null where the mean size is within the margin. Agreement between methods doesn't show that they're right.", "quantities": [{"quantity": "the mean energy of HX(g) → HX(surface, split or whole), in eV", "methods_and_checks": ["r²SCAN+rVV10, on the lowest structures that a search on learned potentials and DFT's relaxations found. A mean or a change counts from the starting surface. RPBE, rev-vdW-DF2 and HSE06 are single points on the r²SCAN+rVV10 structures and lattice, and of those only rev-vdW-DF2 has dispersion. The cell keeps the untreated lattice, so a modified layer can be strained. Energies have no zero-point, thermal or spin–orbit terms, and none is a barrier. These values haven't been checked against measurements. The starting surface is a rearranged form, which a search with nothing added found below the surface as it was first made."], "members": [{"member": "F", "note": "Back bonds broken in the cell: 7. Added atoms that lie beneath a neighbour, other than H on N, O or a halogen: 1. Atoms other than H, N, O, S and halogens that lie over 1.2 Å from the starting places that they best match: 2 Al (up to 2.2 Å; 2 lifted by over 1.5 Å, and at most 1.8). Still whole: 0 of the 8 HF. New bonds to the starting surface's terminal groups aren't counted, though those can take part. Formed, and still on the surface: 3 H₂O.", "r²SCAN+rVV10": -1.37, "RPBE": -0.88, "rev-vdW-DF2": -1.2, "HSE06": -1.16}, {"member": "Cl", "note": "Back bonds broken in the cell: 3. Added atoms that lie beneath a neighbour, other than H on N, O or a halogen: 0. Atoms other than H, N, O, S and halogens that lie over 1.2 Å from the starting places that they best match: 1 Al (up to 3.6 Å; 1 lifted by over 1.5 Å, and at most 2.3). Still whole: 2 of the 8 HCl. New bonds to the starting surface's terminal groups aren't counted, though those can take part. Formed, and still on the surface: 2 H₂O (2 bonded to an atom of the surface).", "r²SCAN+rVV10": -0.9, "RPBE": -0.35, "rev-vdW-DF2": -0.78, "HSE06": -0.66}], "agreement": {"margin": 0.03, "all methods": {"on_each_member's_sign": {"agree": 2, "disagree": 0}, "on_each_pair's_order": {"agree": 1, "disagree": 0}}, "RPBE against r²SCAN+rVV10": {"on_each_member's_sign": {"agree": 2, "disagree": 0}, "on_each_pair's_order": {"agree": 1, "disagree": 0}, "mean_difference": 0.52, "mean_absolute_difference_as_percent_of_the_mean_size": 45.8, "mean_absolute_difference_in_changes_between_members_as_percent_of_their_mean_size": 12.8}, "rev-vdW-DF2 against r²SCAN+rVV10": {"on_each_member's_sign": {"agree": 2, "disagree": 0}, "on_each_pair's_order": {"agree": 1, "disagree": 0}, "mean_difference": 0.145, "mean_absolute_difference_as_percent_of_the_mean_size": 12.8, "mean_absolute_difference_in_changes_between_members_as_percent_of_their_mean_size": 10.6}, "HSE06 against r²SCAN+rVV10": {"on_each_member's_sign": {"agree": 2, "disagree": 0}, "on_each_pair's_order": {"agree": 1, "disagree": 0}, "mean_difference": 0.225, "mean_absolute_difference_as_percent_of_the_mean_size": 19.8, "mean_absolute_difference_in_changes_between_members_as_percent_of_their_mean_size": 6.4}}}, {"quantity": "the rise of the vacuum level over the slab's inside, in eV", "methods_and_checks": ["r²SCAN+rVV10, on the lowest structures that a search on learned potentials and DFT's relaxations found. A mean or a change counts from the starting surface. RPBE, rev-vdW-DF2 and HSE06 are single points on the r²SCAN+rVV10 structures and lattice, and of those only rev-vdW-DF2 has dispersion. The cell keeps the untreated lattice, so a modified layer can be strained. Energies have no zero-point, thermal or spin–orbit terms, and none is a barrier. These values haven't been checked against measurements. The starting surface is a rearranged form, which a search with nothing added found below the surface as it was first made. A rebuilt layer's shift of levels depends on the structure that its search ended in, which all the methods share. In 76 such layers a second search moved it by a mean 22% (0.24 eV) in r²SCAN+rVV10, and by up to 2 eV, with a change of sign. It moved 78 plain overlayers' shifts by a mean 4%, and seven of those by 0.05 to 0.5 eV."], "members": [{"member": "F", "r²SCAN+rVV10": 1.61, "RPBE": 1.58, "rev-vdW-DF2": 1.54, "HSE06": 1.67}, {"member": "Cl", "r²SCAN+rVV10": 1.81, "RPBE": 1.8, "rev-vdW-DF2": 1.71, "HSE06": 1.85}], "agreement": {"margin": 0.03, "all methods": {"on_each_member's_sign": {"agree": 2, "disagree": 0}, "on_each_pair's_order": {"agree": 1, "disagree": 0}}, "RPBE against r²SCAN+rVV10": {"on_each_member's_sign": {"agree": 2, "disagree": 0}, "on_each_pair's_order": {"agree": 1, "disagree": 0}, "mean_difference": -0.02, "mean_absolute_difference_as_percent_of_the_mean_size": 1.2, "mean_absolute_difference_in_changes_between_members_as_percent_of_their_mean_size": 10.0}, "rev-vdW-DF2 against r²SCAN+rVV10": {"on_each_member's_sign": {"agree": 2, "disagree": 0}, "on_each_pair's_order": {"agree": 1, "disagree": 0}, "mean_difference": -0.085, "mean_absolute_difference_as_percent_of_the_mean_size": 5.0, "mean_absolute_difference_in_changes_between_members_as_percent_of_their_mean_size": 15.0}, "HSE06 against r²SCAN+rVV10": {"on_each_member's_sign": {"agree": 2, "disagree": 0}, "on_each_pair's_order": {"agree": 1, "disagree": 0}, "mean_difference": 0.05, "mean_absolute_difference_as_percent_of_the_mean_size": 2.9, "mean_absolute_difference_in_changes_between_members_as_percent_of_their_mean_size": 10.0}}}, {"quantity": "the energy to take off AlX₃(g), in eV", "methods_and_checks": ["r²SCAN+rVV10. Each value is one local removal from the lowest structure that a search found, with ligands from within 5 Å. What stays behind was only relaxed, so a value is an upper bound, and can jump by several eV between members with the atom that was within reach and how well its hole heals. All the methods share those structures, so their agreement doesn't make such a jump a trend in etching. None has been checked against a measurement. RPBE, rev-vdW-DF2 and HSE06 are single points on the r²SCAN+rVV10 structures and lattice, and of those only rev-vdW-DF2 has dispersion. The cell keeps the untreated lattice, so a modified layer can be strained. Energies have no zero-point, thermal or spin–orbit terms, and none is a barrier."], "members": [{"member": "F", "note": "Bonds cut: 1 Al–O and 2 Al–F. It had 3 of its 3 ligands already.", "r²SCAN+rVV10": 3.34, "RPBE": 2.13, "rev-vdW-DF2": 2.88, "HSE06": 2.84}, {"member": "Cl", "note": "Bonds cut: 4 Al–O and 1 Cl–H. It had 1 of its 3 ligands, and took 2 from other atoms. With the rest in its lowest known form it would be 2.30 eV in r²SCAN+rVV10.", "r²SCAN+rVV10": 2.54, "RPBE": 0.9, "rev-vdW-DF2": 2.27, "HSE06": 1.72}], "agreement": {"margin": 0.03, "all methods": {"on_each_member's_sign": {"agree": 2, "disagree": 0}, "on_each_pair's_order": {"agree": 1, "disagree": 0}}, "RPBE against r²SCAN+rVV10": {"on_each_member's_sign": {"agree": 2, "disagree": 0}, "on_each_pair's_order": {"agree": 1, "disagree": 0}, "mean_difference": -1.43, "mean_absolute_difference_as_percent_of_the_mean_size": 48.5, "mean_absolute_difference_in_changes_between_members_as_percent_of_their_mean_size": 53.8}, "rev-vdW-DF2 against r²SCAN+rVV10": {"on_each_member's_sign": {"agree": 2, "disagree": 0}, "on_each_pair's_order": {"agree": 1, "disagree": 0}, "mean_difference": -0.365, "mean_absolute_difference_as_percent_of_the_mean_size": 12.4, "mean_absolute_difference_in_changes_between_members_as_percent_of_their_mean_size": 23.7}, "HSE06 against r²SCAN+rVV10": {"on_each_member's_sign": {"agree": 2, "disagree": 0}, "on_each_pair's_order": {"agree": 1, "disagree": 0}, "mean_difference": -0.66, "mean_absolute_difference_as_percent_of_the_mean_size": 22.4, "mean_absolute_difference_in_changes_between_members_as_percent_of_their_mean_size": 40.0}}}, {"quantity": "the energy to take off H₂O(g), in eV", "methods_and_checks": ["r²SCAN+rVV10. Each value is one local removal from the lowest structure that a search found, with ligands from within 5 Å. What stays behind was only relaxed, so a value is an upper bound, and can jump by several eV between members with the atom that was within reach and how well its hole heals. All the methods share those structures, so their agreement doesn't make such a jump a trend in etching. None has been checked against a measurement. RPBE, rev-vdW-DF2 and HSE06 are single points on the r²SCAN+rVV10 structures and lattice, and of those only rev-vdW-DF2 has dispersion. The cell keeps the untreated lattice, so a modified layer can be strained. Energies have no zero-point, thermal or spin–orbit terms, and none is a barrier."], "members": [{"member": "F", "note": "Bonds cut: none. It had 2 of its 2 ligands already.", "r²SCAN+rVV10": 0.78, "RPBE": 0.35, "rev-vdW-DF2": 0.7, "HSE06": 0.61}, {"member": "Cl", "note": "Bonds cut: 1 Al–O. It had 2 of its 2 ligands already.", "r²SCAN+rVV10": 1.2, "RPBE": 0.55, "rev-vdW-DF2": 1.06, "HSE06": 0.91}], "agreement": {"margin": 0.03, "all methods": {"on_each_member's_sign": {"agree": 2, "disagree": 0}, "on_each_pair's_order": {"agree": 1, "disagree": 0}}, "RPBE against r²SCAN+rVV10": {"on_each_member's_sign": {"agree": 2, "disagree": 0}, "on_each_pair's_order": {"agree": 1, "disagree": 0}, "mean_difference": -0.54, "mean_absolute_difference_as_percent_of_the_mean_size": 54.5, "mean_absolute_difference_in_changes_between_members_as_percent_of_their_mean_size": 52.4}, "rev-vdW-DF2 against r²SCAN+rVV10": {"on_each_member's_sign": {"agree": 2, "disagree": 0}, "on_each_pair's_order": {"agree": 1, "disagree": 0}, "mean_difference": -0.11, "mean_absolute_difference_as_percent_of_the_mean_size": 11.1, "mean_absolute_difference_in_changes_between_members_as_percent_of_their_mean_size": 14.3}, "HSE06 against r²SCAN+rVV10": {"on_each_member's_sign": {"agree": 2, "disagree": 0}, "on_each_pair's_order": {"agree": 1, "disagree": 0}, "mean_difference": -0.23, "mean_absolute_difference_as_percent_of_the_mean_size": 23.2, "mean_absolute_difference_in_changes_between_members_as_percent_of_their_mean_size": 28.6}}}]}